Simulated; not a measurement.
{"series": "Pairs of N on a site of O with a defect on a site of Zn in wurtzite ZnO, at the charge 0", "what_changes": "the partner", "about": "These values are gathered from the members' own records, and the series may have further members that aren't given here. A pair of members is compared in the methods that have both. The methods disagree on it if two put it in opposite orders, each by more than any stated margin, and it's otherwise too close to tell if one is within that margin. Signs are counted likewise. A percentage is null where the mean size is within the margin. Agreement between methods doesn't show that they're right.", "quantities": [{"quantity": "the relaxation volume, in Å³", "methods_and_checks": ["Plane-wave PAW DFT, from supercells' stresses, with each method on its own lattice. Against measurements, and as a share of their mean size, HSE06 missed the volumes of 12 dopants in Si, Ge, GaAs and diamond by 20% on average, the pressure shifts of 16 levels in Si, Ge, GaAs and InP by 19%, and the traceless dipoles of 6 defects in Si and diamond by 26%, with every clear sign right. Most of those levels' shifts are largely the band's own. No other host was checked, and so no oxide or nitride."], "members": [{"member": "Ag on a site of Zn", "HSE06": 7.7, "DD-r²SCAN": 8.0, "r²SCAN": 6.6}, {"member": "Al on a site of Zn", "HSE06": -3.5, "DD-r²SCAN": -3.2, "r²SCAN": -3.2, "HSEsol": -3.1}, {"member": "Cu on a site of Zn", "HSE06": 0.2, "DD-r²SCAN": 0.7, "r²SCAN": -0.9}, {"member": "Ga on a site of Zn", "HSE06": -0.4, "DD-r²SCAN": -0.3, "r²SCAN": -0.3, "HSEsol": -0.3}, {"member": "In on a site of Zn", "HSE06": 7.6, "DD-r²SCAN": 7.5, "r²SCAN": 7.8, "HSEsol": 7.4}], "agreement": {"margin": 0.7, "all methods": {"on_each_member's_sign": {"agree": 3, "disagree": 0, "too_close_to_tell": 2}, "on_each_pair's_order": {"agree": 8, "disagree": 0, "too_close_to_tell": 2}}, "DD-r²SCAN against HSE06": {"on_each_member's_sign": {"agree": 3, "disagree": 0, "too_close_to_tell": 2}, "on_each_pair's_order": {"agree": 8, "disagree": 0, "too_close_to_tell": 2}, "mean_difference": 0.22, "mean_absolute_difference_as_percent_of_the_mean_size": 6.7, "mean_absolute_difference_in_changes_between_members_as_percent_of_their_mean_size": 4.6}, "r²SCAN against HSE06": {"on_each_member's_sign": {"agree": 3, "disagree": 0, "too_close_to_tell": 2}, "on_each_pair's_order": {"agree": 8, "disagree": 0, "too_close_to_tell": 2}, "mean_difference": -0.32, "mean_absolute_difference_as_percent_of_the_mean_size": 14.4, "mean_absolute_difference_in_changes_between_members_as_percent_of_their_mean_size": 13.5}, "HSEsol against HSE06": {"on_each_member's_sign": {"agree": 2, "disagree": 0, "too_close_to_tell": 1}, "on_each_pair's_order": {"agree": 3, "disagree": 0}, "mean_difference": 0.1, "mean_absolute_difference_as_percent_of_the_mean_size": 6.1, "mean_absolute_difference_in_changes_between_members_as_percent_of_their_mean_size": 5.4}}}]}